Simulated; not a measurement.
{"series": "The (101) films of WSi2 (C11b) with both faces ending in Si that, as cut, lies 0.99 Å above the next layer, of W", "what_changes": "the thickness", "about": "These values are gathered from the members' own records, and the series may have further members that aren't given here. A pair of members is compared in the methods that have both. The methods disagree on it if two put it in opposite orders, each by more than any stated margin, and it's otherwise too close to tell if one is within that margin. Signs are counted likewise. A percentage is null where the mean size is within the margin. Agreement between methods doesn't show that they're right.", "quantities": [{"quantity": "the ballistic conductance per area along [010], in 1/(fΩ m²)", "methods_and_checks": ["Plane-wave DFT in VASP, for perfect, free-standing cuts through the crystal, relaxed in r²SCAN in their shortest repeat, and scaled to each other method's lattice. PBEsol+SOC has spin–orbit coupling. Sizes are nominal. The ballistic conductance counts the open channels at 300 K, and isn't a resistivity. It hasn't been checked against measurements."], "members": [{"member": "0.59 nm, of W2Si4", "r²SCAN": 0.859, "PBEsol": 0.884, "RPBE": 0.85, "PBEsol+SOC": 0.827}, {"member": "1.19 nm, of W4Si8", "r²SCAN": 0.539, "PBEsol": 0.537, "RPBE": 0.525, "PBEsol+SOC": 0.529}, {"member": "1.78 nm, of W6Si12", "r²SCAN": 0.383, "PBEsol": 0.394, "RPBE": 0.383, "PBEsol+SOC": 0.386}, {"member": "2.97 nm, of W10Si20", "r²SCAN": 0.269, "PBEsol": 0.279, "RPBE": 0.27, "PBEsol+SOC": 0.27}], "agreement": {"margin": 0.004, "all methods": {"on_each_member's_sign": {"agree": 4, "disagree": 0}, "on_each_pair's_order": {"agree": 6, "disagree": 0}}, "PBEsol against r²SCAN": {"on_each_member's_sign": {"agree": 4, "disagree": 0}, "on_each_pair's_order": {"agree": 6, "disagree": 0}, "mean_difference": 0.011, "mean_absolute_difference_as_percent_of_the_mean_size": 2.3, "mean_absolute_difference_in_changes_between_members_as_percent_of_their_mean_size": 4.3}, "RPBE against r²SCAN": {"on_each_member's_sign": {"agree": 4, "disagree": 0}, "on_each_pair's_order": {"agree": 6, "disagree": 0}, "mean_difference": -0.0055, "mean_absolute_difference_as_percent_of_the_mean_size": 1.2, "mean_absolute_difference_in_changes_between_members_as_percent_of_their_mean_size": 2.8}, "PBEsol+SOC against r²SCAN": {"on_each_member's_sign": {"agree": 4, "disagree": 0}, "on_each_pair's_order": {"agree": 6, "disagree": 0}, "mean_difference": -0.0095, "mean_absolute_difference_as_percent_of_the_mean_size": 2.2, "mean_absolute_difference_in_changes_between_members_as_percent_of_their_mean_size": 6.0}}}, {"quantity": "the ballistic conductance per area along [1-1-1], in 1/(fΩ m²)", "methods_and_checks": ["Plane-wave DFT in VASP, for perfect, free-standing cuts through the crystal, relaxed in r²SCAN in their shortest repeat, and scaled to each other method's lattice. PBEsol+SOC has spin–orbit coupling. Sizes are nominal. The ballistic conductance counts the open channels at 300 K, and isn't a resistivity. It hasn't been checked against measurements."], "members": [{"member": "0.59 nm, of W2Si4", "r²SCAN": 0.745, "PBEsol": 0.735, "RPBE": 0.731, "PBEsol+SOC": 0.686}, {"member": "1.19 nm, of W4Si8", "r²SCAN": 0.437, "PBEsol": 0.429, "RPBE": 0.416, "PBEsol+SOC": 0.408}, {"member": "1.78 nm, of W6Si12", "r²SCAN": 0.341, "PBEsol": 0.345, "RPBE": 0.335, "PBEsol+SOC": 0.325}, {"member": "2.97 nm, of W10Si20", "r²SCAN": 0.244, "PBEsol": 0.248, "RPBE": 0.24, "PBEsol+SOC": 0.234}], "agreement": {"margin": 0.005, "all methods": {"on_each_member's_sign": {"agree": 4, "disagree": 0}, "on_each_pair's_order": {"agree": 6, "disagree": 0}}, "PBEsol against r²SCAN": {"on_each_member's_sign": {"agree": 4, "disagree": 0}, "on_each_pair's_order": {"agree": 6, "disagree": 0}, "mean_difference": -0.0025, "mean_absolute_difference_as_percent_of_the_mean_size": 1.5, "mean_absolute_difference_in_changes_between_members_as_percent_of_their_mean_size": 3.4}, "RPBE against r²SCAN": {"on_each_member's_sign": {"agree": 4, "disagree": 0}, "on_each_pair's_order": {"agree": 6, "disagree": 0}, "mean_difference": -0.0113, "mean_absolute_difference_as_percent_of_the_mean_size": 2.5, "mean_absolute_difference_in_changes_between_members_as_percent_of_their_mean_size": 3.7}, "PBEsol+SOC against r²SCAN": {"on_each_member's_sign": {"agree": 4, "disagree": 0}, "on_each_pair's_order": {"agree": 6, "disagree": 0}, "mean_difference": -0.0285, "mean_absolute_difference_as_percent_of_the_mean_size": 6.5, "mean_absolute_difference_in_changes_between_members_as_percent_of_their_mean_size": 10.0}}}, {"quantity": "the excess energy over the bulk and any surplus element, for the nominal surface, as a mean of both faces, in J/m²", "methods_and_checks": ["Plane-wave DFT in VASP, for perfect, free-standing cuts through the crystal, relaxed in r²SCAN in their shortest repeat, and scaled to each other method's lattice. PBEsol+SOC has spin–orbit coupling. Sizes are nominal. The ballistic conductance counts the open channels at 300 K, and isn't a resistivity. It hasn't been checked against measurements."], "members": [{"member": "0.59 nm, of W2Si4", "r²SCAN": 2.35, "PBEsol": 2.51, "RPBE": 2.05}, {"member": "1.19 nm, of W4Si8", "r²SCAN": 2.28, "PBEsol": 2.44, "RPBE": 1.97}, {"member": "1.78 nm, of W6Si12", "r²SCAN": 2.26, "PBEsol": 2.43, "RPBE": 1.95}, {"member": "2.97 nm, of W10Si20", "r²SCAN": 2.26, "PBEsol": 2.42, "RPBE": 1.95}], "agreement": {"margin": 0.03, "all methods": {"on_each_member's_sign": {"agree": 4, "disagree": 0}, "on_each_pair's_order": {"agree": 3, "disagree": 0, "too_close_to_tell": 3}}, "PBEsol against r²SCAN": {"on_each_member's_sign": {"agree": 4, "disagree": 0}, "on_each_pair's_order": {"agree": 3, "disagree": 0, "too_close_to_tell": 3}, "mean_difference": 0.163, "mean_absolute_difference_as_percent_of_the_mean_size": 7.1, "mean_absolute_difference_in_changes_between_members_as_percent_of_their_mean_size": 10.3}, "RPBE against r²SCAN": {"on_each_member's_sign": {"agree": 4, "disagree": 0}, "on_each_pair's_order": {"agree": 3, "disagree": 0, "too_close_to_tell": 3}, "mean_difference": -0.307, "mean_absolute_difference_as_percent_of_the_mean_size": 13.4, "mean_absolute_difference_in_changes_between_members_as_percent_of_their_mean_size": 10.3}}}]}